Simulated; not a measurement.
{"formula": "Li2PtAl2", "space_group": "R-3m", "property": "orbital make-up of the electronic states", "method": {"name": "r²SCAN, with Löwdin's projections of the states", "program": "our DFT code", "known_error": "In our tests on 61 crystals, our DFT code and VASP agreed within 0.05 eV on a centre and 1 point on a share nine times in ten, but another choice of orbitals often changes a share by 10 to 60% of itself, and typically moves a centre by 0.1 eV, or by 0.3 for an early metal's d and 0.7 for a metal's p."}, "notes": ["Our DFT code projects the states on free atoms' orbitals, made orthogonal by Löwdin's method, and our own script averages over energy, so counts and shares are approximate.", "A shell's centre is the mean energy of the middle 80% of its filled states, over all its element's atoms, and its marks are the means around their 10% and 90% points. Its count includes its share of the bonds, so a formally empty shell has one too.", "Energies are from the Fermi level, and states are counted down to −12 eV, or −17 for Al 3p. A shell may have gaps between its marks, so its centre is a mean and needn't be a level. Weight in a distant band can pull a mark far out, and the centre too.", "Densities of states are of both spins, and are converged to about 5%, except beside narrow peaks and in dips. Those at the Fermi level are averaged over about 0.1 eV, so beside a steep edge they take in its tail.", "The rest of the states lies in shells that aren't named, such as most elements' outer s, or in no orbital, as between the atoms. Most metals' empty p shells aren't projected on, so their neighbours' counts and shares take in part of that weight.", "These states are calculated without spin–orbit coupling, which would split Pt 5d."], "structure": {"cell": {"a": 4.263, "c": 13.635}, "sites": [["Li", "6c", 0, 0, 0.1928], ["Pt", "3a", 0, 0, 0], ["Al", "6c", 0, 0, 0.3892]], "relaxed_in": "r²SCAN", "starting_structure": "a guess, made by putting other elements into another crystal's structure, and relaxing or resizing it with learned potentials"}, "values": {"filled_shells": {"Pt 5d": {"electrons_per_atom": 9.1, "centre_eV": -4.01, "lower_mark_eV": -5.4, "upper_mark_eV": -2.6}, "Al 3p": {"electrons_per_atom": 2.5, "centre_eV": -3.2, "lower_mark_eV": -6.9, "upper_mark_eV": -0.6}}, "states_at_the_fermi_level_per_eV_per_atom": 0.24, "mean_states_per_eV_per_atom_in_ranges_from_the_fermi_level": {"−1.5 to 0 eV": 0.3, "−0.3 to 0 eV": 0.27, "0 to 0.3 eV": 0.23, "0 to 1.5 eV": 0.19}, "shares_at_the_fermi_level_percent": {"Al 3p": 63, "Pt 5d": 14, "the rest": 23}, "states_at_the_fermi_level_per_eV_per_atom_of_its_element": {"Pt 5d": 0.17, "Al 3p": 0.39}}, "ground_state": {"method": "r²SCAN", "program": "our DFT code", "energy_above_hull_meV_per_atom": 0, "magnetic_order": "none"}, "notes_on_the_results": {"notes": ["Within 1.5 eV of the Fermi level the density of states, per eV and atom and averaged over about 0.1 eV, is highest (0.35) at the lower end of that range. Within 1.5 eV of the Fermi level it is lowest (0.14) at the upper end of that range."]}, "run_times": {"this_property": ["Our DFT code, r²SCAN single point with density of states (5 atoms, 10×10×10 k-mesh, 18×18×18 k-mesh for the density of states): 3 s on 16 vCPUs (AMD EPYC)."]}}